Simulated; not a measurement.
{"series": "Defects on a site of Ge in SiGe ordered as zinc blende, at the charge 0", "what_changes": "the guest", "about": "These values are gathered from the members' own records, and the series may have further members that aren't given here. A pair of members is compared in the methods that have both. The methods disagree on it if two put it in opposite orders, each by more than any stated margin, and it's otherwise too close to tell if one is within that margin. Signs are counted likewise. A percentage is null where the mean size is within the margin. Agreement between methods doesn't show that they're right.", "quantities": [{"quantity": "the relaxation volume, in Å³", "methods_and_checks": ["Plane-wave PAW DFT, from supercells' stresses, with each method on its own lattice. Against measurements, and as a share of their mean size, HSE06 missed the volumes of 12 dopants in Si, Ge, GaAs and diamond by 20% on average, the pressure shifts of 16 levels in Si, Ge, GaAs and InP by 19%, and the traceless dipoles of 6 defects in Si and diamond by 26%, with every clear sign right. Most of those levels' shifts are largely the band's own. No other host was checked, and so no oxide or nitride."], "members": [{"member": "Sn on a site of Ge", "note": "The search met a lower arrangement of the same atoms, as another defect or with the host rebuilt, so this one is only metastable.", "HSE06": 10.5, "DD-r²SCAN": 10.7, "r²SCAN": 10.8}, {"member": "a vacancy of Ge", "note": "The search met a lower arrangement of the same atoms, as another defect or with the host rebuilt, so this one is only metastable.", "HSE06": -25.6, "DD-r²SCAN": -23.1, "r²SCAN": -22.8}], "agreement": {"margin": 0.7, "all methods": {"on_each_member's_sign": {"agree": 2, "disagree": 0}, "on_each_pair's_order": {"agree": 1, "disagree": 0}}, "DD-r²SCAN against HSE06": {"on_each_member's_sign": {"agree": 2, "disagree": 0}, "on_each_pair's_order": {"agree": 1, "disagree": 0}, "mean_difference": 1.35, "mean_absolute_difference_as_percent_of_the_mean_size": 7.5, "mean_absolute_difference_in_changes_between_members_as_percent_of_their_mean_size": 6.4}, "r²SCAN against HSE06": {"on_each_member's_sign": {"agree": 2, "disagree": 0}, "on_each_pair's_order": {"agree": 1, "disagree": 0}, "mean_difference": 1.55, "mean_absolute_difference_as_percent_of_the_mean_size": 8.6, "mean_absolute_difference_in_changes_between_members_as_percent_of_their_mean_size": 6.9}}}]}